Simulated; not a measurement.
{"formula": "BeAs2", "space_group": "P2_1/c", "property": "band gap", "method": {"name": "HSE06, without phonons or spin–orbit coupling, but for the values that name the coupling", "program": "dft", "known_error": "In our tests on 150 semiconductors to which it gave 1 to 4 eV, HSE06 missed the measured gap by 0.3 eV on average, and was up to about 1 eV too narrow in ionic ones."}, "notes": ["HSE06's band edges were sought on its k-mesh, at points where the ground state's bands lie at or near their edges, and where its own levels pointed to a narrower gap. So a place that symmetry doesn't fix is usually taken from those bands, and is only rough.", "Coordinates of k are in the reciprocal axes of the conventional cell."], "structure": {"cell": {"a": 8.656, "b": 7.284, "c": 7.528, "beta": 102.58}, "sites": [["Be", "4e", 0.0925, 0.2488, 0.3983], ["Be", "4e", 0.3852, 0.5955, 0.7214], ["As", "4e", 0.0465, 0.7472, 0.3865], ["As", "4e", 0.241, 0.5046, 0.4462], ["As", "4e", 0.2394, 0.5073, 0.9234], ["As", "4e", 0.3983, 0.5861, 0.224]], "relaxed_in": "r²SCAN", "starting_structure": "a guess, made by putting other elements into another crystal's structure, and relaxing or resizing it with learned potentials"}, "values": {"band_gap_eV": 1.41, "gap_type": "indirect", "valence_top_at": "near k = (0, 0.4, 0)", "conduction_bottom_at": "Γ", "least_direct_gap_eV": 1.48, "least_direct_gap_at": "Γ", "band_gap_with_spin_orbit_eV": 1.4}, "ground_state": {"method": "r²SCAN", "program": "dft", "energy_above_hull_meV_per_atom": 0, "band_gap_eV": 1.01, "magnetic_order": "none"}, "notes_on_the_results": {"notes": ["The gap with spin–orbit coupling is HSE06's, less the 0.01 eV that the coupling takes from the gap in r²SCAN on this structure."]}, "run_times": {"this_property": ["HSE06 single point with band energies (24 atoms, 36 k-points, bands at 4 k-points): 45 s on 32 vCPUs (AMD EPYC).", "r²SCAN+SOC single point with band energies (24 atoms, 24 k-points, with a search for the band edges over many further k-points): 26 s on 16 vCPUs (AMD EPYC).", "Together these used 31 vCPU-minutes.", "Of these, the runs added for a study of the band edges with spin–orbit coupling (methods run: r²SCAN+SOC) used 6.9 vCPU-minutes.", "A calculation may also rest on runs that weren't added for it."]}}